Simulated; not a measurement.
{"reaction": "MoO2Br2 + Si2H6 → Mo(SiH3O)2Br2", "what": "[3+2] addition in the gas: the Si–SiH3 bond of Si2H6 splits between two oxo ligands, which reduces the Mo.", "about": "One reaction of two uncharged molecules in the gas. The first is a precursor for atomic layer or chemical vapour deposition, a fragment of one or the product of its earlier exchanges, and the other a co-reactant, etchant, by-product or radical that it may meet. Such reactions run where doses overlap, and are only analogues of those on a surface. The reaction was listed by rule, so the same pair may react faster in another way, and its molecules may never have been made. Each is taken as a monomer, though some, such as BH3 and many of Al's, dimerise. Formulas show which atoms are joined, and no multiple bonds.", "method": {"program": "PySCF 2.15.1, in Gaussian basis sets with density fitting. Elements beyond Kr have scalar-relativistic core potentials, and lighter ones no relativity.", "search": "The learned potential OrbMol-v2 searched each molecule's shapes, conformers and spins. It sought the path from random guesses with the bonds half made, and by drawing the free molecules together, and followed each saddle down on both sides. Isomers of one complex are taken to interconvert freely.", "structures": "The lowest few forms of each molecule and the lowest path's saddles were relaxed in ωB97X-D3(BJ), in def2-TZVP with def2-SVP on C and H. So were that path's intermediates, and the reactants' complex and the deepest one where the potential binds them by over 34 kJ/mol, in one whole spin. That functional also gave the harmonic vibrations (by finite differences), the dipoles, the Mayer bond orders and the Hirshfeld charges, whose free atoms are spherical, spin-restricted Hartree–Fock ones.", "energies": "Single points on those structures in def2-TZVPD, with no counterpoise correction. ωB97M-V is the main method, and each molecule has the spin that is lowest in it. Open shells are unrestricted, and so is a singlet saddle, pair's complex or molecule with a partly filled d shell, where ωB97X-D3(BJ) finds that lower. Those states were tested for stability only in that functional, from which the others start. The d⁰ molecules of Cr, Ru and Os were tested too, unless a doubt says otherwise, but are taken as open shells only where all four functionals prefer that by 8 kJ/mol or more, since exact exchange favours it. Other singlet molecules are restricted and untested. r²SCAN has no exact exchange, and usually puts barriers too low. Spin–orbit coupling is left out, but for the levels of free O, OH and halogen atoms, which are from separate first-order PBE0 runs in our DFT code.", "thermal_terms": "Ideal gases at 1 bar, of rigid rotors with unscaled harmonic vibrations, each in one conformer. The entropy of modes under about 100 cm⁻¹ is damped by Grimme's formula. All the methods share these terms."}, "known_errors": ["Against measurements on small molecules, ωB97M-V missed three of our five marks. Its reaction enthalpies are off by 7 kJ/mol on average (8%) in 27 cases with no transition metal, which passed, and by 20 (24%) in 14 with one, which missed. Its 16 rates of abstraction are off threefold on average, which passed. Its 12 other rates are off twentyfold, and their changes between like cases by 106%, which missed. The worst are its only two of transition metals: Ti(NMe2)4 with NH3 is ten million times too slow, for no known reason, and Fe(CO)4 with H2, which changes spin, 20,000 times too fast. Its 20 activation energies are off by 7 kJ/mol (42%), which missed. In that order CCSD(T), which lacks that Ti case, is off by 6%, 16%, elevenfold, eightfold and 21%. Four more cases have no calculated rate. Nearly all the rates are of silanes and germanes, and none is of Mo, W, Ru, Rh or Ir, nor of an exchange between centres, a silylation, an addition to an oxo or a transfer of O.", "In 47 random cases with a rate, most of them small, a separate search from other random starts gave one over ten times higher in 1 (2%), by 300,000 times, and over ten times lower in 2.", "DFT refines only the potential's lowest saddle for a stage, unless that fails. "], "molecules": {"MoO2Br2": {"spin": "singlet", "charges_e": ["Mo +0.83"], "dipole_D": 1.25, "symmetry_number": 2}, "Si2H6": {"spin": "singlet", "reacting_bonds": ["Si–Si 2.33 Å, order 0.95"], "charges_e": ["Si +0.20"], "dipole_D": 0.0, "symmetry_number": 6}, "Mo(SiH3O)2Br2": {"spin": "triplet", "other_spins_over_it_kJ_mol": {"singlet, as one determinant that mixes spins (⟨S²⟩ is 0.91 in ωB97M-V), so the pure spin's gap can be twice this": {"ωB97M-V": 32.2, "PW6B95-D3(BJ)": 30.1, "PBE0-D3(BJ)": 33.1, "r²SCAN-D4": 39.5}}, "reacting_bonds": ["Si–O 1.67 Å, order 0.98"], "charges_e": ["Mo +0.73", "Si +0.38", "Si +0.38"], "dipole_D": 1.83, "symmetry_number": 1}}, "the_parted_bond_in_the_product": "Si–Si 5.42 Å, order 0.00", "reaction_enthalpy_at_298_K_kJ_mol": {"ωB97M-V": -202.9, "PW6B95-D3(BJ)": -177.3, "PBE0-D3(BJ)": -163.2, "r²SCAN-D4": -126.0, "range": "76.9 kJ/mol, 46% of their mean size", "signs": "agree"}, "of_which_zero_point_kJ_mol": 9.4, "reaction_entropy_at_298_K_J_mol_K": -137.3, "ωB97M-V_reaction_free_energy_at_1_bar_kJ_mol": {"100 °C": -150.2, "200 °C": -134.3, "300 °C": -118.1, "400 °C": -101.9}, "paths": [{"whole_spin": "singlet", "tries": 240, "path": "None was found, which doesn't show that the reaction is slow."}, {"whole_spin": "triplet", "tries": 240, "path": "None was found, which doesn't show that the reaction is slow."}], "run_times": ["search over shapes, conformers and spins, with the learned potential OrbMol-v2, 3 runs (5 to 13 atoms): 16 to 77 s each on 4 vCPUs (AMD EPYC, Intel Xeon).", "ωB97X-D3(BJ) relaxations and vibrations, and single points in four functionals, in PySCF (5 atoms): 280 s on 8 vCPUs (AMD EPYC).", "ωB97X-D3(BJ) relaxations and vibrations, and single points in four functionals, in PySCF (8 atoms): 60 s on 4 vCPUs (AMD EPYC).", "ωB97X-D3(BJ) relaxations and vibrations, and single points in four functionals, in PySCF (13 atoms): 3,466 s on 16 vCPUs (Intel Xeon).", "search for a reaction's path, with the learned potential OrbMol-v2, 4 runs (13 atoms): 214 to 486 s each on 16 vCPUs (AMD EPYC, Intel Xeon)."]}